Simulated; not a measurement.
{"property": "local vibrational modes of a defect", "host": "zinc-blende GaAs", "formula": "GaAs", "defect": "As on a site of Ga paired with C on a site of As", "symbol": "As_Ga–C_As", "charge": "+1", "space_group_of_the_host": "F-43m", "series": ["Local modes of C on a site of As paired with another defect, in zinc-blende GaAs", "Local modes of As_Ga–C_As in zinc-blende GaAs, by charge", "Local modes of As_Ga–C_As(+1) across hosts"], "method": "Every value is calculated by DFT, and not measured, in the plane-wave PAW program VASP 6.6.1, and is in the meta-GGA r²SCAN unless it's under another method's name. The cell has 64 sites, on the lattice of r²SCAN in our DFT code, with a shifted 2×2×2 k-mesh, a cutoff of 500 eV and the PAW files As_GW, C_GW_new and Ga_d_GW. Its charge has a uniform background, and its forces no correction for that. Each run began with a rough one in PBEsol, from neutral atoms, whose mismatch in charge can set off a BRMIX warning there. The form and spin that it starts from were the lowest at this charge in HSE06, in a search of many sites, shapes and spins in our DFT code, on an earlier build, in which this charge is stable for some Fermi levels. That leaves out states whose carrier spreads into the host's bands. Such a search misses a lower form in about 4% of cases. r²SCAN relaxed that start, and moved the light atom (C#1) by ±0.02 Å along three axes. The other force constants began as the perfect supercell's in r²SCAN, with guessed springs for new bonds. Those that a local mode needs were then calculated, by further moves along it, until at least 95% of it lay along calculated moves. That analysis is by our own code. To compare methods, r²SCAN, the screened hybrid HSE06 and the GGAs PBEsol and RPBE were each set to relax the defect in a cell of 64 sites with one k-point, and to move it there along the highest of those modes, up to three (only the highest of a degenerate set), allowing for a small change in their shape. All keep that one lattice. Each method's own would change its values. There is no dispersion term, spin–orbit coupling, temperature or zero-point expansion of the lattice.", "lab_check": "For modes of heavier atoms, r²SCAN passed a check against 45 measured lines in semiconductors, with none in an oxide. It found no mode for one. Its harmonic values of the rest were 2.0% off on average and 9% at worst, and its changes between defects in one host were 8% off, with the right sign in 269 of the 270 that were over 3%. HSE06 was about 2% off, and PBEsol and RPBE 3 to 4% too low. Over both H and heavier atoms, 45 isotope shifts were 4.6% off. Most of the measured lines were read in abstracts, reviews and tables, and no mode in a gap of the host's bands was among them.", "known_error": "No larger cell was tried in this host. In silicon, a cell of this size with this k-mesh mostly gave wavenumbers up to 3% lower than one of 216 sites, and another structure for H beside Pt or Ag. Harder PAW files at 950 eV changed 115 defects' modes by 0.5% on average and 7% at most. Moving every atom changed three defects' by at most 0.2%. A mode near a band's edge can count as local in one cell and not in another, and one can be missed if it's weakly localised, above all in a gap, or if it lies mostly on a displaced neighbour. Under 1,000 cm⁻¹ HSE06's values, which come from its forces, are now and then rough. ", "definitions": "A local mode here lies outside the perfect crystal's phonon bands (over 1% above their top, or in a gap and 2.5% clear of them), and has at least 30% of its kinetic energy on the light atoms and their neighbours. The defect's other atoms may have modes of their own, which are given apart, and only where they were calculated and lie over 2% above the bands. The point group is that of the atoms within about 3 Å of the defect, to 0.05 Å. Modes that it makes degenerate are given as one, at their mean, since the cell's shape and its k-points can split them, and can lower the point group too. Wavenumbers are harmonic unless they're called anharmonic, and are for each element's commonest isotope. Whether a mode shows in infrared absorption or Raman scattering isn't calculated. A light atom's force constants and own wavenumbers are with every other atom held, along its three principal axes, and aren't lines of a spectrum. Its quartiles are those of the wavenumbers among which its kinetic energy along that axis is shared once all atoms move. Inside the host's bands these are rough, since they rest mostly on the perfect crystal's force constants, and are no sharp lines. A small v is a vacancy.", "structure_in_r²SCAN": {"shape": "One As lies 0.35 Å from a 4-fold site of Ga, with 1 C at 2.02 Å and 3 As at 2.54 Å. One C lies on a 4-fold site of As, with 1 As at 2.02 Å and 3 Ga at 2.12 Å. Those two atoms are 2.02 Å apart.", "point_group": "C3v", "atoms_Å": {"C#1": "0.000 0.000 0.000", "As#2": "1.167 -1.166 1.166", "Ga#3": "1.193 1.242 -1.242", "Ga#4": "-1.242 -1.193 -1.242", "Ga#5": "-1.242 1.242 1.193"}, "largest_force_left_eV/Å": 0.005}, "electrons_in_r²SCAN": {"net_spin_μB": 0, "least_gap_within_one_spin_at_the_k_point_eV": 0.84, "energies_of_other_net_spins_above_it_unrelaxed_with_64_sites_and_one_k_point_eV": {"2 μB": 0.86}}, "top_of_the_host's_phonon_bands_in_r²SCAN": "285 cm⁻¹, from the force constants of a perfect cell of 216 sites. Those lack the long-range field of the longest longitudinal optical waves, which may lie higher, or in a gap. Without that field a gap among the optical bands can also close, and a mode in it then isn't listed.", "local_modes": [{"r²SCAN_wavenumber_cm⁻¹": 517, "degeneracy": 2, "split_in_this_cell_into_cm⁻¹": [517, 517], "lies": "81% above the host's phonon bands", "shares_of_its_kinetic_energy": {"C#1": 0.94}, "isotopes_in_r²SCAN": [{"change": "¹³C in place of ¹²C at C#1", "wavenumber_cm⁻¹": 498, "shift_cm⁻¹": -19.2}], "by_method_with_64_sites_and_one_k_point_cm⁻¹": {"r²SCAN": 523, "HSE06": 536, "PBEsol": 517, "RPBE": 526}, "methods'_range_as_%_of_their_mean": 3.6}, {"r²SCAN_wavenumber_cm⁻¹": 494, "degeneracy": 1, "lies": "73% above the host's phonon bands", "motion": "It mainly stretches As#2–C#1.", "shares_of_its_kinetic_energy": {"C#1": 0.94, "As#2": 0.03}, "moves_for_a_longest_of_1": {"C#1": "-0.58 0.58 -0.57", "As#2": "0.04 -0.04 0.04"}, "changes_of_bonds_with_those_moves": {"C#1–As#2": 1.08, "C#1–Ga#3": -0.37, "C#1–Ga#4": -0.38, "C#1–Ga#5": -0.38}, "direction_of_C#1's_move": "0° from a ⟨111⟩ direction", "isotopes_in_r²SCAN": [{"change": "¹³C in place of ¹²C at C#1", "wavenumber_cm⁻¹": 475, "shift_cm⁻¹": -18.3}], "by_method_with_64_sites_and_one_k_point_cm⁻¹": {"r²SCAN": 474, "HSE06": 504, "PBEsol": 478, "RPBE": 493}, "methods'_range_as_%_of_their_mean": 6.1}], "light_atoms_in_r²SCAN": [{"atom": "C#1", "neighbours_Å": {"As#2": 2.02, "Ga#3": 2.123, "Ga#4": 2.123, "Ga#5": 2.123}, "principal_axes": [{"axis": "0.05 0.73 0.68", "force_constant_eV/Å²": 11.2, "own_wavenumber_cm⁻¹": 503, "quartiles_cm⁻¹": [520, 520, 520]}, {"axis": "0.81 0.37 -0.45", "force_constant_eV/Å²": 11.2, "own_wavenumber_cm⁻¹": 503, "quartiles_cm⁻¹": [520, 520, 520]}, {"axis": "-0.58 0.58 -0.57", "force_constant_eV/Å²": 10.2, "own_wavenumber_cm⁻¹": 481, "quartiles_cm⁻¹": [490, 490, 490]}]}], "bonds_by_method_with_64_sites_and_one_k_point_Å": {"C#1–As#2": {"r²SCAN": 2.023, "HSE06": 2.02, "PBEsol": 2.029, "RPBE": 2.027}}, "host_crystal": {"primitive_cell_Å": ["2.8340 -2.8341 0.0000", "-2.8340 0.0000 -2.8340", "2.8340 2.8341 0.0000"], "supercell_matrices": {"64 sites": [[2, 4, 2], [2, 0, 2], [2, 0, -2]]}}, "run_times": ["r²SCAN relaxation, force constants and local modes, in VASP, in the small cell, on a 2×2×2 k-mesh (64 atoms): 3,717 s on 32 vCPUs (AMD EPYC).", "r²SCAN relaxation and displacements, in VASP, in the small cell (64 atoms): 972 s on 16 vCPUs (AMD EPYC).", "HSE06 relaxation and displacements, in VASP, in the small cell (64 atoms): 1,968 s on 32 vCPUs (AMD EPYC).", "PBEsol relaxation and displacements, in VASP, in the small cell (64 atoms): 488 s on 16 vCPUs (Intel Xeon).", "RPBE relaxation and displacements, in VASP, in the small cell (64 atoms): 345 s on 16 vCPUs (Intel Xeon).", "r²SCAN single point at another spin, in VASP, in the small cell (64 atoms): 196 s on 32 vCPUs (AMD EPYC)."]}